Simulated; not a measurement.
{"formula": "NiPTe", "space_group": "Pbcn", "property": "Bader charges", "method": {"name": "r²SCAN+rVV10, with Bader's analysis of the density", "program": "our DFT code", "known_error": "In our tests on over 100 crystals, our DFT code's and VASP's mean charges of an element differed by 0.01 e in the median, and by about 0.3 e at most, in perchlorates, where our DFT code's match a calculation with all the electrons."}, "notes": ["A Bader charge is not an oxidation state: in a salt it's usually smaller, and in an alloy it also counts how the atoms share the space.", "Our own script averages the atoms' charges, and gives any maximum of the density on a bond between two like atoms of a non-metal or metalloid to those atoms.", "Electrons between the atoms, as in an electride, count as an atom's unless the density has a maximum there.", "The values leave out spin–orbit coupling."], "caution": "The crystal's structure or ground state is in some doubt; see the notes after the results.", "structure": {"cell": {"a": 12.8, "b": 5.94, "c": 5.936}, "sites": [["Ni", "8d", 0.1333, 0.2148, 0.1209], ["P", "8d", 0.0838, 0.1003, 0.7837], ["Te", "8d", 0.1651, 0.3787, 0.5075]], "relaxed_in": "r²SCAN+rVV10", "starting_structure": "a guess, made by putting other elements into a known structure and scaling its cell"}, "values": {"mean_charges_e": {"Ni": 0.13, "P": -0.14, "Te": 0.01}, "mean_basin_volumes_Å3": {"Ni": 13.4, "P": 17.0, "Te": 26.1}}, "ground_state": {"method": "r²SCAN+rVV10", "program": "our DFT code", "energy_above_hull_meV_per_atom": 137, "magnetic_order": "none"}, "notes_on_the_results": {"notes": ["The remaining notes are on the crystal's structure and ground state.", "The crystal's strongest bonds, judged by their lengths, formed layers before its relaxation, and now form a three-dimensional network."]}, "run_times": {"this_property": ["Our DFT code, r²SCAN+rVV10 single point with Bader charges (24 atoms, 196 k-points): 52 s on 16 vCPUs (Intel Xeon)."]}}